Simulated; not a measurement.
{"formula": "Nb2Mn4Si5", "space_group": "Ibam", "property": "magnetic ground state among collinear orders", "method": {"name": "r²SCAN", "program": "dft", "known_error": "On metals of V to Ni other than oxides and halides in our tests, it told rightly whether a magnet has a net moment or is an antiferromagnet in 82 of 96, made strong magnets' net moments 14% too large on average, and gave moments to 13 of 22 that have no magnetic order. Its competing phases and elements may have used any of our builds. Put on one zero, their energies agreed within 0.13 meV per atom in nine of ten, but about one magnetic run in fifty ended in another state."}, "notes": ["The moments are spins alone, and a site's is that within a sphere whose radius is about 0.4 of its atom's shortest bond.", "A label such as Mn1 counts that element's sites, in the structure's order.", "Plain r²SCAN's moments in the antiferromagnetic metals that we tested were about right where the measured ones are large, but 1 to 2 μB too high where those are about 2 μB or less. Plain r²SCAN also gives moments, small or large, to many metals that have no magnetic order."], "caution": "Some of these results are doubtful; see the notes after them.", "structure": {"cell": {"a": 7.478, "b": 15.674, "c": 4.971}, "sites": [["Nb", "8j", 0.118, 0.1402, 0], ["Mn", "8g", 0, 0.3078, 0.25], ["Mn", "8j", 0.2447, 0.4394, 0], ["Si", "4a", 0, 0, 0.25], ["Si", "8j", 0.0775, 0.5666, 0], ["Si", "8j", 0.2061, 0.7878, 0]], "relaxed_in": "r²SCAN", "starting_structure": "a guess, made by putting other elements into another crystal's structure, and relaxing or resizing it with learned potentials"}, "values": {"magnetic_order": "antiferromagnetic", "kind_of_order_is_decided_in_this_method": true, "net_moment_μB_per_formula_unit": 0.0, "site_moments_μB": {"Mn1": [2.61, -2.61], "Mn2": [2.62, -2.62], "Si2": [0.03, -0.03]}, "list_of_orders": [{"order": "the ground state's order (spins opposed in none of the Mn1–Mn1 pairs at 2.47 Å, none of the Mn1–Mn2 pairs at 3.00 Å, all of the Mn2–Mn2 pairs at 3.17 Å and all of the Mn1–Mn1 pairs at 4.16 Å)", "energy_meV_per_magnetic_atom": -40}, {"order": "spins opposed in none of the Mn1–Mn1 pairs at 2.47 Å, none of the Mn1–Mn2 pairs at 3.00 Å, all of the Mn2–Mn2 pairs at 3.17 Å and none of the Mn1–Mn1 pairs at 4.16 Å", "energy_meV_per_magnetic_atom": -33}, {"order": "spins opposed in none of the Mn1–Mn1 pairs at 2.47 Å, half of the Mn1–Mn2 pairs at 3.00 Å, none of the Mn2–Mn2 pairs at 3.17 Å and all of the Mn1–Mn1 pairs at 4.16 Å", "energy_meV_per_magnetic_atom": -4.3}, {"order": "parallel spins", "energy_meV_per_magnetic_atom": 0}, {"order": "spins opposed in all of the Mn1–Mn1 pairs at 2.47 Å, half of the Mn1–Mn2 pairs at 3.00 Å, none of the Mn2–Mn2 pairs at 3.17 Å and all of the Mn1–Mn1 pairs at 4.16 Å", "energy_meV_per_magnetic_atom": 117}]}, "ground_state": {"method": "r²SCAN", "program": "dft", "energy_above_hull_meV_per_atom": 0}, "notes_on_the_results": {"notes": ["By their coarse meshes of k-points, the list's energies can be several meV off.", "Spins are parallel out to 3.02 Å, and opposed in all of the Mn2–Mn2 pairs at 3.13 Å and in all at 4.12 Å. The spins form alternating (120) layers, 1.4 Å apart.", "This is the lowest state found from 50 collinear starts. The list's distances and energies, per Mn, are from rougher runs with fewer k-points, on the structure relaxed from parallel spins. With the two compared states relaxed and with the full k-points, this state lies 48 meV per Mn below parallel spins. The list leaves out further states, from 0.0 up."]}}